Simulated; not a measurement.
{"reaction": "TaI5 + AlH(CH3)2 → TaHI4 + Al(CH3)2I", "what": "Exchange of ligands in the gas: I on Ta changes places with H on the Al of AlH(CH3)2.", "about": "One reaction of two uncharged molecules in the gas. The first is a precursor for atomic layer or chemical vapour deposition, a fragment of one or the product of its earlier exchanges, and the other a co-reactant, etchant, by-product or radical that it may meet. Such reactions run where doses overlap, and are only analogues of those on a surface. The reaction was listed by rule, so the same pair may react faster in another way, and its molecules may never have been made. Each is taken as a monomer, though some, such as BH3 and many of Al's, dimerise. Formulas show which atoms are joined, and no multiple bonds.", "method": {"program": "PySCF 2.15.1, in Gaussian basis sets with density fitting. Elements beyond Kr have scalar-relativistic core potentials, and lighter ones no relativity.", "search": "The learned potential OrbMol-v2 searched each molecule's shapes, conformers and spins. It sought the path from random guesses with the bonds half made, and by drawing the free molecules together, and followed each saddle down on both sides. Isomers of one complex are taken to interconvert freely.", "structures": "The lowest few forms of each molecule and the lowest path's saddles were relaxed in ωB97X-D3(BJ), in def2-TZVP with def2-SVP on C and H. So were that path's intermediates, and the reactants' complex and the deepest one where the potential binds them by over 34 kJ/mol, in one whole spin. That functional also gave the harmonic vibrations (by finite differences), the dipoles, the Mayer bond orders and the Hirshfeld charges, whose free atoms are spherical, spin-restricted Hartree–Fock ones.", "energies": "Single points on those structures in def2-TZVPD, with no counterpoise correction. ωB97M-V is the main method, and each molecule has the spin that is lowest in it. Open shells are unrestricted, and so is a singlet saddle, pair's complex or molecule with a partly filled d shell, where ωB97X-D3(BJ) finds that lower. Those states were tested for stability only in that functional, from which the others start. The d⁰ molecules of Cr, Ru and Os were tested too, unless a doubt says otherwise, but are taken as open shells only where all four functionals prefer that by 8 kJ/mol or more, since exact exchange favours it. Other singlet molecules are restricted and untested. r²SCAN has no exact exchange, and usually puts barriers too low. Spin–orbit coupling is left out, but for the levels of free O, OH and halogen atoms, which are from separate first-order PBE0 runs in our DFT code.", "CCSD(T)": "On restricted Hartree–Fock orbitals with a frozen core, in def2-TZVPP, plus MP2's change on going to def2-QZVPP. It isn't extrapolated to a complete basis. Transition metals' outer s and p shells, and the d shells of Ga to Br and In to I, are correlated in these valence bases with no counterpoise correction, which overbinds their saddles and complexes (by up to 26 kJ/mol, or 39%, in a few tests in MP2).", "thermal_terms": "Ideal gases at 1 bar, of rigid rotors with unscaled harmonic vibrations, each in one conformer. The entropy of modes under about 100 cm⁻¹ is damped by Grimme's formula. All the methods share these terms.", "rates": "Transition-state theory from the free reactants over each saddle, with Eckart's tunnelling. That is in series with their meeting, as hard spheres 5 Å across, and with the products' parting, by detailed balance with such a meeting (or for a single product, with its falling apart at kT/h). They're forward rates, in the limit of high pressure, with any complex in a steady state. An error of 10 kJ/mol changes one eightfold at 300 °C. The shared entropies' error can be tenfold too, and isn't in the spread."}, "known_errors": ["Against measurements on small molecules, ωB97M-V missed three of our five marks. Its reaction enthalpies are off by 7 kJ/mol on average (8%) in 27 cases with no transition metal, which passed, and by 20 (24%) in 14 with one, which missed. Its 16 rates of abstraction are off threefold on average, which passed. Its 12 other rates are off twentyfold, and their changes between like cases by 106%, which missed. The worst are its only two of transition metals: Ti(NMe2)4 with NH3 is ten million times too slow, for no known reason, and Fe(CO)4 with H2, which changes spin, 20,000 times too fast. Its 20 activation energies are off by 7 kJ/mol (42%), which missed. In that order CCSD(T), which lacks that Ti case, is off by 6%, 16%, elevenfold, eightfold and 21%. Four more cases have no calculated rate. Nearly all the rates are of silanes and germanes, and none is of Mo, W, Ru, Rh or Ir, nor of an exchange between centres, a silylation, an addition to an oxo or a transfer of O.", "In 47 random cases with a rate, most of them small, a separate search from other random starts gave one over ten times higher in 1 (2%), by 300,000 times, and over ten times lower in 2.", "DFT refines only the potential's lowest saddle for a stage, unless that fails. "], "molecules": {"TaI5": {"spin": "singlet", "reacting_bonds": ["Ta–I 2.61 Å, order 1.26"], "charges_e": ["Ta +0.34"], "dipole_D": 0.01, "symmetry_number": 6}, "AlH(CH3)2": {"spin": "singlet", "reacting_bonds": ["Al–H 1.59 Å, order 0.94"], "charges_e": ["Al +0.55"], "dipole_D": 0.75, "symmetry_number": 2}, "TaHI4": {"spin": "singlet", "reacting_bonds": ["Ta–H 1.72 Å, order 0.93"], "charges_e": ["Ta +0.34"], "dipole_D": 0.78, "symmetry_number": 2}, "Al(CH3)2I": {"spin": "singlet", "reacting_bonds": ["Al–I 2.47 Å, order 1.13"], "charges_e": ["Al +0.53"], "dipole_D": 2.25, "symmetry_number": 2}}, "reaction_enthalpy_at_298_K_kJ_mol": {"ωB97M-V": -71.8, "PW6B95-D3(BJ)": -54.5, "PBE0-D3(BJ)": -63.7, "r²SCAN-D4": -66.7, "CCSD(T)": -60.2, "range": "17.3 kJ/mol, 27% of their mean size", "signs": "agree"}, "of_which_zero_point_kJ_mol": 5.6, "reaction_entropy_at_298_K_J_mol_K": 15.2, "ωB97M-V_reaction_free_energy_at_1_bar_kJ_mol": {"100 °C": -77.7, "200 °C": -79.5, "300 °C": -81.3, "400 °C": -83.1}, "paths": [{"whole_spin": "singlet", "tries": 64, "path": "The lowest found. A lower one may exist.", "stages": [{"no_barrier": "On the potential the free reactants can fall together into an intermediate with both the old and the new bonds with no barrier. ωB97X-D3(BJ) single points at 24 places on that approach, from +11 to -168 kJ/mol over those molecules in their lowest spins, show none over 4 kJ/mol, though one between two of them wouldn't show, and that functional and basis tend to bind more than ωB97M-V does."}, {"no_barrier": "On the potential the free products can fall together into an intermediate with both the old and the new bonds with no barrier. ωB97X-D3(BJ) single points at 20 places on that approach, from +7 to -121 kJ/mol over those molecules in their lowest spins, show none over 4 kJ/mol, though one between two of them wouldn't show, and that functional and basis tend to bind more than ωB97M-V does."}], "lowest_complexes_found": [{"what": "an intermediate with both the old and the new bonds", "enthalpy_over_the_free_reactants_at_298_K_kJ_mol": {"ωB97M-V": -140.8, "PW6B95-D3(BJ)": -149.7, "PBE0-D3(BJ)": -145.6, "r²SCAN-D4": -131.3, "range": "18.4 kJ/mol, 13% of their mean size", "signs": "agree"}, "entropy_at_298_K_J_mol_K": -181.4, "parting": ["Ta–I 2.86 Å, order 0.70", "Al–H 1.72 Å, order 0.33"], "forming": ["Ta–H 1.86 Å, order 0.54", "Al–I 2.61 Å, order 0.60"], "other_bonds_between_the_two": ["Ta–Al 3.17 Å, order 0.19"], "charge_on_the_first_reactants_atoms_e": 0.09}, {"what": "the reactants' complex", "enthalpy_over_the_free_reactants_at_298_K_kJ_mol": {"ωB97M-V": -32.2, "PW6B95-D3(BJ)": -38.9, "PBE0-D3(BJ)": -36.5, "r²SCAN-D4": -28.9, "range": "10.0 kJ/mol, 29% of their mean size", "signs": "agree"}, "entropy_at_298_K_J_mol_K": -163.3, "parting": ["Ta–I 2.73 Å, order 0.95", "Al–H 1.60 Å, order 0.89"], "forming": ["Ta–H 3.62 Å, order 0.04", "Al–I 2.85 Å, order 0.34"], "charge_on_the_first_reactants_atoms_e": 0.3}]}], "rates": {"no_saddle": "The methods enter only by the reaction's free energy, so their agreement says nothing of the rate's error.", "°C": [100, 200, 300, 400], "log10_rate_constant_cm3_per_molecule_and_s": {"hard spheres": [-9.5, -9.5, -9.4, -9.4]}, "ωB97M-V_log10_chance_per_collision": [0.0, 0.0, 0.0, 0.0], "ωB97M-V_limited_at_300_°C_by": "the reactants' meeting, so this is only a ceiling, and the need to line up can make the real rate far lower"}, "run_times": ["search over shapes, conformers and spins, with the learned potential OrbMol-v2, 4 runs (6 to 10 atoms): 15 to 24 s each on 4 vCPUs (AMD EPYC).", "ωB97X-D3(BJ) relaxations and vibrations, and single points in four functionals, in PySCF, 2 runs (6 atoms): 664 to 1,069 s each on 8 vCPUs (AMD EPYC).", "ωB97X-D3(BJ) relaxations and vibrations, and single points in four functionals, in PySCF, 2 runs (10 atoms): 106 to 277 s each on 4 vCPUs (AMD EPYC).", "search for a reaction's path, with the learned potential OrbMol-v2 (16 atoms): 246 s on 16 vCPUs (Intel Xeon).", "ωB97X-D3(BJ) single points along a path, in PySCF, 2 runs (16 atoms): 938 to 1,388 s each on 16 vCPUs (AMD EPYC).", "ωB97X-D3(BJ) relaxation of a complex, its vibrations, and single points in four functionals, in PySCF, 2 runs (16 atoms): 3,645 to 4,395 s each on 16 vCPUs (AMD EPYC, Intel Xeon).", "CCSD(T) in a triple-zeta basis, and MP2 in that and a quadruple-zeta one, in PySCF (6 atoms): 3,998 s on 32 vCPUs (AMD EPYC).", "CCSD(T) in a triple-zeta basis, and MP2 in that and a quadruple-zeta one, in PySCF (10 atoms): 158 s on 4 vCPUs (AMD EPYC).", "CCSD(T) in a triple-zeta basis, and MP2 in that and a quadruple-zeta one, in PySCF (6 atoms): 2,129 s on 16 vCPUs (Intel Xeon).", "CCSD(T) in a triple-zeta basis, and MP2 in that and a quadruple-zeta one, in PySCF (10 atoms): 258 s on 8 vCPUs (AMD EPYC)."]}